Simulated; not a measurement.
{"series": "Pairs of C on a site of As with a defect on a site of As in zinc-blende AlAs, at the charge 0", "what_changes": "the partner", "about": "These values are gathered from the members' own records, and the series may have further members that aren't given here. A pair of members is compared in the methods that have both. The methods disagree on it if two put it in opposite orders, each by more than any stated margin, and it's otherwise too close to tell if one is within that margin. Signs are counted likewise. A percentage is null where the mean size is within the margin. Agreement between methods doesn't show that they're right.", "quantities": [{"quantity": "the relaxation volume, in Å³", "methods_and_checks": ["Plane-wave PAW DFT, from supercells' stresses, with each method on its own lattice. Against measurements, and as a share of their mean size, HSE06 missed the volumes of 12 dopants in Si, Ge, GaAs and diamond by 20% on average, the pressure shifts of 16 levels in Si, Ge, GaAs and InP by 19%, and the traceless dipoles of 6 defects in Si and diamond by 26%, with every clear sign right. Most of those levels' shifts are largely the band's own. No other host was checked, and so no oxide or nitride."], "members": [{"member": "O on a site of As", "HSE06": -48.4, "DD-r²SCAN": -47.5, "r²SCAN": -47.7}, {"member": "Te on a site of As", "HSE06": -19.0, "DD-r²SCAN": -18.0, "r²SCAN": -18.0}, {"member": "a vacancy of As", "HSE06": -41.1, "DD-r²SCAN": -39.5, "r²SCAN": -39.7}], "agreement": {"margin": 0.7, "all methods": {"on_each_member's_sign": {"agree": 3, "disagree": 0}, "on_each_pair's_order": {"agree": 3, "disagree": 0}}, "DD-r²SCAN against HSE06": {"on_each_member's_sign": {"agree": 3, "disagree": 0}, "on_each_pair's_order": {"agree": 3, "disagree": 0}, "mean_difference": 1.17, "mean_absolute_difference_as_percent_of_the_mean_size": 3.2, "mean_absolute_difference_in_changes_between_members_as_percent_of_their_mean_size": 2.4}, "r²SCAN against HSE06": {"on_each_member's_sign": {"agree": 3, "disagree": 0}, "on_each_pair's_order": {"agree": 3, "disagree": 0}, "mean_difference": 1.03, "mean_absolute_difference_as_percent_of_the_mean_size": 2.9, "mean_absolute_difference_in_changes_between_members_as_percent_of_their_mean_size": 2.4}}}]}